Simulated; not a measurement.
{"property": "energy of slip along a plane", "host": "TiAl3", "host_structure": "D0₂₂", "slip": "slip by [0 1 0] on (0 0 1)", "series": ["The slip by [0 1 0] on (0 0 1) in D0₂₂ crystals", "Slip in D0₂₂ TiAl3"], "definition": "It's the generalised stacking-fault energy: the excess over the perfect crystal, for each unit of area, as the crystal above a plane slips on that below. Its highest value is the unstable fault energy, and isn't a dislocation's Peierls barrier. On the straight path the atoms and the cell relax only along the normal. Its second half mirrors its first. On the free path they also relax sideways, at right angles to the vector. No atom relaxes along the vector, and the plane keeps its smallest cell, so a lower route may exist. This slip was chosen for its wide gap and short vector, and needn't be one that the crystal uses. Where the plane has unlike gaps between its layers of atoms, the curve is for one of them, which the structure shows.", "method": "r²SCAN, with plane waves and PAW, in a leaning periodic cell of 20 atoms with no vacuum, and one slip plane in its 21 Å. The learned potential PET-MAD mapped 143 shifts, up to 1.3 Å to either side of the straight path. Its lowest route gave the free path's starts. The plane waves faded out smoothly about a cutoff of 360 eV, with Gaussian smearing of 0.2 eV, and energies are taken to zero width. It was relaxed on 9×9×2 (generalised) k-points, and its energy is on 15×15×2 (generalised). The DFT code's search for lower electronic states ran on each final structure, and included magnetic ones. PBEsol, RPBE and LDA repeated the highest points as single points on r²SCAN's structures, at 330, 330 and 330 eV. The structures were scaled by 0.998 for PBEsol, 1.013 for RPBE and 0.989 for LDA, which brings the pure host to that functional's own volume. There is no spin–orbit coupling, and no vibration or temperature. Neighbours are listed out to 3.30 Å, or to 1.22 times the nearest one's distance if that is more.", "known_errors": "The energy of slip hasn't been checked against measurements. Cells half as long again moved six curves' tops by 0.3% on average. A search on a wider grid, with about four times the points, found no lower unbroken path for any of 20 curves drawn at random.", "geometry_r2SCAN": {"vector_in_the_printed_cells_ang": [-3.825, 0.0, 0.0], "its_length_ang": 3.825, "gap_between_the_atomic_planes_ang": 2.14}, "straight_path": {"highest_energy_mJ_per_m2": {"r2SCAN": 2028, "PBEsol": 1991, "RPBE": 1795, "LDA": 2033}, "agreement": "The methods agree on the sign. They span 238, or 12% of their mean size.", "its_share_of_the_vector": 0.5, "steepest_slope_r2SCAN_GPa": 17.08, "curve_r2SCAN": {"share_of_the_vector": [0.071, 0.143, 0.214, 0.286, 0.357, 0.429, 0.5], "energy_mJ_per_m2": [154, 538, 1000, 1420, 1749, 1956, 2028], "restoring_stress_GPa": [10.66, 16.42, 16.57, 13.81, 9.82, 5.08, 0.0], "expansion_along_the_normal_ang": [0.03, 0.1, 0.2, 0.28, 0.33, 0.35, 0.36], "shortest_distance_across_the_plane_ang": ["Ti–Al 2.73", "Ti–Al 2.66", "Ti–Al 2.65", "Ti–Al 2.66", "Al–Al 2.66", "Al–Al 2.64", "Al–Al 2.64"]}, "at_the_highest_point_r2SCAN": {"on_the_coarser_mesh_mJ_per_m2": 2027, "nearest_inequivalent_atoms": [{"element": "Al", "height_ang": -3.42, "neighbours_ang": "4 Al at 2.705, 2 Al at 2.711, 2 Ti at 2.833, 2 Al at 2.876, 2 Ti at 2.958", "bader_charge_e": -0.22}, {"element": "Al", "height_ang": -1.5, "neighbours_ang": "1 Al at 2.638, 4 Al at 2.711, 4 Ti at 2.726", "bader_charge_e": -0.84}, {"element": "Ti", "height_ang": -1.16, "neighbours_ang": "1 Al at 2.656, 4 Al at 2.726, 4 Al at 2.958", "bader_charge_e": 0.91}, {"element": "Al", "height_ang": 1.14, "neighbours_ang": "1 Al at 2.638, 4 Al at 2.728, 2 Ti at 2.958, 2 Al at 3.017", "bader_charge_e": 0.32}, {"element": "Al", "height_ang": 1.5, "neighbours_ang": "1 Ti at 2.656, 2 Ti at 2.697, 4 Al at 2.728, 2 Al at 2.753", "bader_charge_e": -0.68}, {"element": "Ti", "height_ang": 3.4, "neighbours_ang": "2 Al at 2.697, 4 Al at 2.706, 2 Al at 2.885, 2 Al at 2.890, 2 Al at 2.958", "bader_charge_e": 0.87}], "cell_ang": [[3.825, 0.0, 0.0], [0.0, 3.825, 0.0], [0.0, -1.913, 21.754]], "atoms_ang": ["Al 1.913 0.000 1.117", "Al 0.000 1.913 1.118", "Ti 1.913 1.913 3.275", "Al 0.000 0.000 3.217", "Al 0.000 1.913 5.365", "Al 1.913 0.000 5.364", "Ti 0.000 0.000 7.621", "Al 1.913 1.913 7.286", "Al 0.000 0.000 10.277", "Al 1.913 1.913 9.924", "Ti 0.000 1.913 12.179", "Al 1.913 0.000 12.257", "Al 1.913 1.913 14.339", "Al 0.000 0.000 14.345", "Ti 1.913 0.000 16.462", "Al 0.000 1.913 16.491", "Al 0.000 0.000 18.606", "Al 1.913 1.913 18.608", "Ti 0.000 1.913 20.746", "Al 1.913 0.000 20.733"]}}, "free_path": "It leapt 1.9 Å sideways between two points, past a ridge that wasn't calculated, so it gives no barrier.", "perfect_crystal_r2SCAN": {"space_group": "I4/mmm (139)", "unstrained_cell_to_which_the_indices_refer": {"a_ang": 3.825, "b_ang": 3.825, "c_ang": 8.56, "alpha": 90.0, "beta": 90.0, "gamma": 90.0}, "bulk_modulus_at_fixed_shape_and_sites_GPa": 115, "atoms": [{"element": "Al", "neighbours_ang": "4 Al at 2.705, 4 Al at 2.870, 4 Ti at 2.870", "bader_charge_e": -0.31}, {"element": "Ti", "neighbours_ang": "4 Al at 2.705, 8 Al at 2.870", "bader_charge_e": 0.89}]}, "run_times": ["r²SCAN relaxation of the perfect crystal, in the DFT code (4 atoms): 43 s on 8 vCPUs (AMD EPYC).", "a search of paths of slip on the learned potential PET-MAD (12 atoms): 34 s on 16 vCPUs (AMD EPYC).", "r²SCAN single points of the perfect crystal, in the DFT code (20 atoms): 98 s on 8 vCPUs (AMD EPYC).", "r²SCAN relaxations and single points along a slip, in the DFT code, 4 runs (20 atoms): 133 to 1,401 s each on 16 vCPUs (AMD EPYC).", "PBEsol search for the perfect crystal's volume, in the DFT code (4 atoms): 13 s on 8 vCPUs (AMD EPYC).", "PBEsol single points on r²SCAN's structures, in the DFT code (20 atoms): 85 s on 16 vCPUs (AMD EPYC).", "RPBE search for the perfect crystal's volume, in the DFT code (4 atoms): 16 s on 8 vCPUs (AMD EPYC).", "RPBE single points on r²SCAN's structures, in the DFT code (20 atoms): 83 s on 16 vCPUs (AMD EPYC).", "LDA search for the perfect crystal's volume, in the DFT code (4 atoms): 13 s on 8 vCPUs (AMD EPYC).", "LDA single points on r²SCAN's structures, in the DFT code (20 atoms): 70 s on 16 vCPUs (AMD EPYC)."]}